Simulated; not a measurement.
{"material": "Pmmn RuB₂(100) on C2/m CuNbO₃(021)", "family": "metals on semiconductors and insulators", "design": {"substrate": "CuNbO3", "film": "RuB2", "fit": 1}, "method": "One abrupt interface between two stoichiometric slabs in vacuum, at 0 K, with the film strained to the substrate. Indices are on the axes of each space group's standard setting. Each crystal was relaxed beforehand in r²SCAN+rVV10 in VASP. The learned potential PET-MAD ranked its faces and endings, and with D3 chose the arrangement, and but for magnetic metals and some other magnets set the film's thinning and inner displacements and each slab's far face, which DFT holds as they are. r²SCAN+rVV10 in our DFT code (PAW, 480 eV, dipole correction) relaxed up to 6 Å on each side of the interface, and the same atoms of each slab alone, for up to three pairs of endings. The values are those of the pair with the highest work of separation less the cost of its two cuts, which is the potential's less what the bare slabs gain in DFT. Band edges are those of the unstrained bulk crystals in HSE06, plus any spin–orbit shift from r²SCAN in VASP, lined up by the atoms' potentials in each slab's middle, and followed to the interface along any field there.", "check_against_measurements": {"summary": "The barriers were compared with published measurements on 249 pairs, whatever face was measured and with a pair's two barriers related by its measured gap, and were 0.45 eV off for electrons and 0.53 for holes (root mean square), with the largest misses on wide gaps. Their differences between two substrates under one metal beat predicting none, though for electrons only narrowly without the gaps of over 5 eV, but those between two metals on one substrate didn't: they were 0.44 eV off against 0.38, though 70% of those measured at 0.2 eV or more had the right sign. The works were compared with those of 62 pairs, mostly from liquid drops on ceramics or glass and then raised by 28% (the median by which the solid metals' calculated surface energies exceed their liquids' measured surface tensions), and were 0.76 J/m² too high on average, most of all on nitrides, SiC and diamond, and their differences were worse than predicting none (1.04 against 0.54 J/m²). The dipole is unchecked. Where two metals' barriers were calculated to differ by 0.65 eV or more, the measured difference was typically a third of that, so a ranking of metals is the calculation's, and may not hold in real contacts. The 25 electron barriers that were calculated at 0.6 eV or less, with 1.5 eV or more for holes, were 0.5 eV too low on average. About a fifth of the library was added after this comparison: most of its magnets, ordered alloys and semimetals, every crystal of over 24 atoms, and those with Pr, Nd or a noble gas. Eleven electron barriers with those metals, seven of them Cr's, were then 0.77 eV off, or 0.43 without Cr on BN, which was 2.2 eV too low. Three more were stopped unfinished.", "properties": {"electron barrier": {"bar": "missed, with an error in a change of substrate of 0.63 eV, against a bar of 0.40 and 1.31 for predicting no change", "least_change_taken_as_resolved": "0.65 eV"}, "hole barrier": {"bar": "missed, with an error in a change of substrate of 0.80 eV, against a bar of 0.40 and 1.71 for predicting no change", "least_change_taken_as_resolved": "0.8 eV"}}, "failed": {"a barrier's change between two metals on one substrate": "an error of 0.44 eV, against a bar of 0.40 and 0.38 for predicting no change", "work of separation": "an error in a change of 1.04 J/m², against a bar of 0.45 and 0.54 for predicting no change"}}, "known_limit": "Against measurements of liquid metals on crystals with a gap, this method's works of separation did worse than predicting no change. They are those of ideal, clean faces, and can be many times the measured ones, above all on diamond, SiC and nitrides.", "warnings": ["Nothing tests how far the two crystals would react in time, or whether this interface could be grown. Other faces, endings or oxygen contents can give very different values."], "caution": "Some of these results are doubtful; see the notes after them.", "substrate": {"formula": "CuNbO3", "space_group": "C2/m", "lattice_lengths_A": [9.458, 8.445, 6.685], "face": "(021)", "cells_in_the_ending": 1, "outer_planes_before_relaxing": "O, O at 0.4 Å, CuNbO at 1.0 Å, Cu at 1.3 Å (the cut goes through a plane of O₂, and leaves it partly filled, with O)", "on_the_relaxed_bare_face": "each element's outermost atom lies at a depth of 0.0 Å for O, 0.7 Å for Cu and 1.3 Å for Nb", "hse06_gap_eV": 2.24, "r2scan_rvv10_gap_without_spin_orbit_coupling_eV": 1.28, "spin_orbit_coupling_included": true, "bare_ionisation_energy_eV": 6.6, "bare_electron_affinity_eV": 4.35}, "film": {"formula": "RuB2", "space_group": "Pmmn", "lattice_lengths_A": [2.861, 4.645, 4.038], "face": "(100)", "cells_in_the_ending": 1, "outer_planes_before_relaxing": "RuB₂, RuB₂ at 1.4 Å, RuB₂ at 2.9 Å", "on_the_relaxed_bare_face": "each element's outermost atom lies at a depth of 0.0 Å for B and 0.1 Å for Ru", "note": "The lattice lengths are the unstrained crystal's, and the bare levels the strained film's.", "bare_work_function_eV": 5.06}, "fit": "4 cells of RuB₂(100) on 1 of CuNbO₃(021), with [010] along [1-12], in 74.7 Å² and 236 atoms; the film is strained by +2.0% and −2.3% in the plane and +0.5% along its normal", "values": {"electron_barrier_eV": 0.61, "hole_barrier_eV": 1.63, "work_of_separation_J_per_m2": 1.64, "shortest_distance_across_A": 1.43, "interface_dipole_eV": 0.09}, "standard_errors": {}, "definitions": {"electron_barrier_eV": "The substrate's conduction edge less the Fermi level.", "hole_barrier_eV": "The Fermi level less the substrate's valence edge.", "work_of_separation_J_per_m2": "The energy to part the interface into two relaxed slabs, with the film still strained.", "shortest_distance_across_A": "The shortest distance between an atom of the substrate and one of the film.", "interface_dipole_eV": "How far joining raises the film's levels against the substrate's, from where a common vacuum level puts them."}, "search": ["the learned potential PET-MAD, with D3's dispersion, relaxed 32 placings, and has a work of separation of 1.83 J/m² for this one", "CuNbO₃ ends, before relaxing and in one cell of its face, in O, O at 0.4 Å, CuNbO at 1.0 Å, Cu at 1.3 Å (the cut goes through a plane of O₂, and leaves it partly filled, with O)", "RuB₂ ends, before relaxing and in one cell of its face, in RuB₂, RuB₂ at 1.4 Å, RuB₂ at 2.9 Å"], "other_endings": [], "bonding": "shortest distance across 1.43 Å (B–O, the film's atom first); contacts within 1.17 times their covalent radii and 0.7 Å of both atoms' shortest: B–O 4.0 per nm² at 1.43–1.51 Å, Ru–O 2.7 per nm² at 2.07–2.24 Å, B–Cu 5.4 per nm² at 2.09–2.45 Å, Ru–Cu 4.0 per nm² at 2.56–2.61 Å, Ru–Nb 4.0 per nm² at 2.77–3.23 Å, B–Nb 1.3 per nm² at 2.81 Å", "structure": {"cell_A": [[9.089, 0.0, 0.0], [-4.417, 8.224, 0.0], [0.0, 0.0, 50.4]], "symbols": "O O Cu O Nb Cu O Nb O O O O Nb O Cu Nb O Cu O O O O Cu O Nb Cu O Nb O O O O Nb O Cu Nb O Cu O O O O Cu O Nb Cu O Nb O O O O Nb O Cu Nb O Cu O O O O Cu O Nb Cu O Nb O O O O Nb O Cu Nb O Cu O O O O Cu O Nb Cu O Nb O O O O Nb O Cu Nb O Cu O O O O Cu O Nb Cu O Nb O O O O Nb O Cu Nb O Cu O O O O Cu O Nb Cu O Nb O O O O Nb O Cu Nb O Cu O O Ru B B Ru B B Ru B B Ru B B Ru B B Ru B B Ru B B Ru B B Ru B B Ru B B Ru B B Ru B B Ru B B Ru B B Ru B B Ru B B Ru B B Ru B B Ru B B Ru B B Ru B B Ru B B Ru B B Ru B B Ru B B Ru B B Ru B B Ru B B Ru B B Ru B B Ru B B Ru B B", "substrate_atoms": 140, "positions_from_the_learned_potential_A": [[-1.27, 3.3, 7.34], [4.75, 2.51, 7.6], [8.18, 1.59, 8.03], [2.2, 0.86, 7.94], [-1.41, 4.52, 8.67], [5.4, 0.88, 8.22], [4.29, 8.06, 8.57], [4.43, 3.56, 9.02], [-2.24, 6.21, 8.38], [0.23, 4.67, 9.43], [1.6, 7.5, 8.87], [3.63, 5.25, 8.79], [-2.87, 7.99, 9.09], [6.23, 3.74, 9.78], [0.57, 2.96, 9.96], [3.03, 6.88, 9.76], [3.44, 2.56, 10.16], [6.82, 2.01, 10.27], [-1.31, 7.98, 10.47], [1.01, 1.26, 10.53], [4.93, 7.02, 10.86], [7.33, 0.36, 10.97], [-0.7, 6.46, 11.36], [2.41, 5.82, 11.33], [3.02, 1.34, 11.68], [5.61, 5.62, 11.79], [-0.08, 4.9, 12.19], [-0.18, 0.47, 12.1], [2.25, 3.08, 12.37], [4.62, 1.32, 12.51], [6.2, 4.11, 12.59], [-0.6, 2.2, 12.73], [1.83, 4.81, 12.84], [1.75, 0.44, 12.84], [0.69, 7.96, 13.25], [-1.31, 3.88, 13.42], [3.93, 7.61, 13.53], [-1.98, 7.11, 13.61], [3.43, 4.92, 14.04], [1.37, 6.48, 14.08], [0.7, 4.05, 14.48], [-1.36, 5.6, 14.52], [4.04, 3.42, 14.95], [7.22, 2.92, 15.03], [3.38, 6.64, 15.14], [1.38, 2.57, 15.31], [4.74, 1.87, 15.72], [0.24, 5.71, 15.72], [7.08, 0.11, 15.83], [4.93, 6.49, 16.04], [1.93, 1.04, 16.09], [-0.22, 7.42, 16.3], [6.62, 1.82, 16.41], [2.12, 5.66, 16.41], [5.48, 4.96, 16.82], [3.48, 0.89, 16.99], [-0.37, 4.61, 17.1], [2.82, 4.11, 17.18], [-0.87, 1.93, 17.61], [6.16, 3.49, 17.65], [5.49, 1.05, 18.05], [3.43, 2.61, 18.09], [8.83, 0.42, 18.52], [-1.49, 8.14, 18.6], [-0.92, 3.65, 18.71], [1.76, 7.79, 18.88], [5.11, 7.09, 19.29], [5.03, 2.72, 19.29], [-1.63, 5.33, 19.4], [0.63, 3.5, 19.61], [2.31, 6.26, 19.66], [4.57, 4.43, 19.87], [-2.1, 7.04, 19.98], [6.91, 2.67, 19.98], [1.18, 1.97, 20.39], [3.85, 6.11, 20.56], [4.43, 1.62, 20.67], [7.61, 1.12, 20.75], [-0.5, 7.15, 21.18], [1.86, 0.49, 21.22], [-3.22, 6.27, 21.62], [3.81, 7.83, 21.66], [0.12, 5.65, 22.09], [3.3, 5.14, 22.17], [3.87, 0.65, 22.28], [-2.54, 4.8, 22.45], [0.81, 4.1, 22.85], [-3.68, 7.94, 22.86], [3.16, 2.34, 22.97], [5.42, 0.5, 23.17], [7.1, 3.27, 23.23], [0.27, 1.43, 23.44], [2.69, 4.05, 23.55], [-1.8, 7.89, 23.55], [1.56, 7.19, 23.95], [-0.44, 3.12, 24.13], [4.8, 6.84, 24.24], [-1.11, 6.34, 24.32], [4.29, 4.16, 24.75], [2.24, 5.71, 24.79], [1.57, 3.28, 25.18], [-0.49, 4.84, 25.23], [4.91, 2.65, 25.66], [-1.0, 2.15, 25.74], [4.25, 5.88, 25.85], [2.25, 1.8, 26.02], [5.6, 1.1, 26.42], [1.11, 4.97, 26.4], [3.53, 7.58, 26.55], [5.79, 5.8, 26.77], [2.79, 0.19, 26.62], [0.69, 6.68, 27.01], [7.48, 1.06, 27.11], [2.99, 4.89, 27.13], [6.35, 4.24, 27.47], [4.28, 0.1, 27.6], [0.4, 3.95, 27.79], [3.6, 3.29, 27.88], [-0.05, 1.19, 28.37], [7.02, 2.78, 28.32], [6.31, 0.31, 28.83], [4.14, 1.74, 28.8], [-4.05, 7.85, 29.23], [-0.88, 7.28, 29.12], [-0.01, 2.95, 29.4], [2.28, 7.08, 29.93], [5.62, 6.28, 30.01], [5.83, 2.04, 29.87], [-0.62, 4.73, 30.26], [1.64, 2.67, 30.06], [2.55, 5.66, 31.08], [4.93, 3.74, 30.45], [-1.6, 6.25, 30.49], [7.77, 2.19, 30.61], [2.56, 1.29, 30.8], [4.4, 5.3, 31.34], [5.51, 1.26, 31.44], [-0.46, 2.4, 32.32], [-1.23, 7.9, 31.58], [4.2, 7.53, 32.07], [8.65, 0.42, 43.0], [-1.18, 6.66, 43.06], [5.05, 6.65, 43.05], [-2.62, 5.82, 41.78], [-1.71, 7.8, 41.76], [-3.48, 7.81, 41.75], [8.64, 0.44, 40.24], [-1.23, 6.68, 40.29], [5.1, 6.67, 40.29], [-2.62, 5.79, 38.85], [-1.71, 7.78, 38.85], [-3.5, 7.78, 38.85], [8.64, 0.41, 37.44], [-1.24, 6.66, 37.41], [5.1, 6.65, 37.42], [-2.61, 5.79, 36.02], [-1.69, 7.75, 35.93], [-3.48, 7.76, 35.99], [8.62, 0.43, 34.65], [-1.27, 6.68, 34.38], [5.09, 6.65, 34.56], [-2.7, 5.64, 33.24], [-1.87, 7.71, 32.86], [-3.73, 7.71, 33.0], [4.11, 0.42, 43.0], [3.37, 6.66, 43.06], [0.5, 6.65, 43.05], [1.93, 5.82, 41.78], [2.84, 7.8, 41.76], [1.06, 7.81, 41.75], [4.1, 0.44, 40.24], [3.31, 6.68, 40.29], [0.55, 6.67, 40.29], [1.92, 5.79, 38.85], [2.84, 7.78, 38.85], [1.05, 7.78, 38.85], [4.1, 0.41, 37.4], [3.3, 6.65, 37.42], [0.55, 6.65, 37.41], [1.91, 5.76, 35.99], [2.82, 7.75, 36.0], [1.04, 7.75, 35.96], [4.12, 0.37, 34.49], [3.29, 6.62, 34.56], [0.55, 6.62, 34.43], [1.98, 5.7, 33.16], [3.08, 7.7, 33.01], [1.3, 7.74, 33.23], [-0.37, 4.53, 43.0], [3.31, 2.55, 43.06], [0.44, 2.54, 43.05], [1.87, 1.7, 41.78], [2.77, 3.69, 41.76], [1.0, 3.7, 41.75], [-0.38, 4.55, 40.24], [3.25, 2.57, 40.29], [0.49, 2.56, 40.29], [1.86, 1.68, 38.85], [2.78, 3.67, 38.85], [0.98, 3.67, 38.85], [-0.38, 4.54, 37.41], [3.24, 2.54, 37.42], [0.49, 2.54, 37.42], [1.86, 1.65, 36.02], [2.77, 3.63, 35.97], [0.98, 3.65, 35.97], [-0.38, 4.52, 34.46], [3.24, 2.48, 34.53], [0.48, 2.51, 34.56], [1.82, 1.63, 33.26], [2.7, 3.59, 33.22], [1.02, 3.62, 33.13], [4.17, 4.53, 43.0], [-1.24, 2.55, 43.06], [4.98, 2.54, 43.05], [6.41, 1.7, 41.78], [-1.77, 3.69, 41.76], [5.54, 3.7, 41.75], [4.16, 4.55, 40.24], [-1.3, 2.57, 40.29], [5.03, 2.56, 40.29], [6.4, 1.68, 38.85], [-1.77, 3.67, 38.85], [5.53, 3.67, 38.85], [4.16, 4.53, 37.4], [-1.3, 2.55, 37.42], [5.03, 2.54, 37.43], [6.4, 1.67, 36.02], [-1.78, 3.66, 35.97], [5.53, 3.65, 35.98], [4.13, 4.5, 34.48], [-1.32, 2.51, 34.55], [5.01, 2.49, 34.55], [6.34, 1.59, 33.28], [-1.87, 3.66, 33.2], [5.56, 3.65, 33.23]], "relaxed_positions_A": [[-1.27, 3.3, 7.34], [4.75, 2.51, 7.6], [8.18, 1.59, 8.03], [2.2, 0.86, 7.94], [-1.41, 4.52, 8.67], [5.4, 0.88, 8.22], [4.29, 8.06, 8.57], [4.43, 3.56, 9.02], [-2.24, 6.21, 8.38], [0.23, 4.67, 9.43], [1.6, 7.5, 8.87], [3.63, 5.25, 8.79], [-2.87, 7.99, 9.09], [6.23, 3.74, 9.78], [0.57, 2.96, 9.96], [3.03, 6.88, 9.76], [3.44, 2.56, 10.16], [6.82, 2.01, 10.27], [-1.31, 7.98, 10.47], [1.01, 1.26, 10.53], [4.93, 7.02, 10.86], [7.33, 0.36, 10.97], [-0.7, 6.46, 11.36], [2.41, 5.82, 11.33], [3.02, 1.34, 11.68], [5.61, 5.62, 11.79], [-0.08, 4.9, 12.19], [-0.18, 0.47, 12.1], [2.25, 3.08, 12.37], [4.62, 1.32, 12.51], [6.2, 4.11, 12.59], [-0.6, 2.2, 12.73], [1.83, 4.81, 12.84], [1.75, 0.44, 12.84], [0.69, 7.96, 13.25], [-1.31, 3.88, 13.42], [3.93, 7.61, 13.53], [-1.98, 7.11, 13.61], [3.43, 4.92, 14.04], [1.37, 6.48, 14.08], [0.7, 4.05, 14.48], [-1.36, 5.6, 14.52], [4.04, 3.42, 14.95], [7.22, 2.92, 15.03], [3.38, 6.64, 15.14], [1.38, 2.57, 15.31], [4.74, 1.87, 15.72], [0.24, 5.71, 15.72], [7.08, 0.11, 15.83], [4.93, 6.49, 16.04], [1.93, 1.04, 16.09], [-0.22, 7.42, 16.3], [6.62, 1.82, 16.41], [2.12, 5.66, 16.41], [5.48, 4.96, 16.82], [3.48, 0.89, 16.99], [-0.37, 4.61, 17.1], [2.82, 4.11, 17.18], [-0.87, 1.93, 17.61], [6.16, 3.49, 17.65], [5.49, 1.05, 18.05], [3.43, 2.61, 18.09], [8.83, 0.42, 18.52], [-1.49, 8.14, 18.6], [-0.92, 3.65, 18.71], [1.76, 7.79, 18.88], [5.11, 7.09, 19.29], [5.03, 2.72, 19.29], [-1.63, 5.33, 19.4], [0.63, 3.5, 19.61], [2.31, 6.26, 19.66], [4.57, 4.43, 19.87], [-2.1, 7.04, 19.98], [6.91, 2.67, 19.98], [1.18, 1.97, 20.39], [3.85, 6.11, 20.56], [4.43, 1.62, 20.67], [7.61, 1.12, 20.75], [-0.5, 7.15, 21.18], [1.86, 0.49, 21.22], [-3.22, 6.27, 21.62], [3.81, 7.83, 21.66], [0.12, 5.65, 22.09], [3.3, 5.14, 22.17], [3.87, 0.65, 22.28], [-2.54, 4.8, 22.45], [0.81, 4.1, 22.85], [-3.68, 7.94, 22.86], [3.16, 2.34, 22.97], [5.42, 0.5, 23.17], [7.1, 3.27, 23.23], [0.27, 1.43, 23.44], [2.69, 4.05, 23.55], [-1.8, 7.89, 23.55], [1.56, 7.19, 23.95], [-0.44, 3.12, 24.13], [4.8, 6.84, 24.24], [-1.11, 6.34, 24.32], [4.29, 4.16, 24.75], [2.24, 5.71, 24.79], [1.57, 3.28, 25.18], [-0.49, 4.84, 25.23], [4.91, 2.65, 25.66], [-1.0, 2.15, 25.74], [4.25, 5.88, 25.85], [2.25, 1.8, 26.02], [5.6, 1.1, 26.42], [1.12, 4.96, 26.41], [3.53, 7.56, 26.55], [5.81, 5.78, 26.73], [2.83, 0.24, 26.68], [0.69, 6.67, 27.01], [7.43, 1.05, 27.09], [3.0, 4.88, 27.12], [6.35, 4.23, 27.45], [4.25, 0.03, 27.75], [0.42, 3.92, 27.78], [3.62, 3.3, 27.86], [-0.07, 1.15, 28.35], [7.04, 2.79, 28.3], [6.29, 0.29, 28.83], [4.19, 1.78, 28.78], [-4.01, 7.82, 29.2], [-0.94, 7.32, 29.21], [0.02, 2.9, 29.39], [2.32, 7.07, 29.9], [5.64, 6.24, 30.01], [5.86, 2.05, 29.87], [-0.65, 4.69, 30.22], [1.69, 2.58, 29.99], [2.57, 5.66, 31.05], [4.93, 3.73, 30.51], [-1.63, 6.17, 30.66], [7.8, 2.11, 30.57], [2.64, 1.25, 30.83], [4.41, 5.31, 31.35], [5.54, 1.28, 31.43], [-0.41, 2.26, 32.3], [-1.14, 7.87, 31.64], [4.24, 7.48, 32.07], [8.67, 0.4, 43.03], [-1.16, 6.64, 43.09], [5.06, 6.63, 43.08], [-2.6, 5.8, 41.8], [-1.69, 7.78, 41.79], [-3.46, 7.79, 41.78], [8.66, 0.42, 40.27], [-1.21, 6.66, 40.32], [5.11, 6.65, 40.32], [-2.6, 5.77, 38.88], [-1.69, 7.76, 38.88], [-3.48, 7.76, 38.88], [8.65, 0.39, 37.45], [-1.22, 6.64, 37.43], [5.12, 6.64, 37.44], [-2.59, 5.78, 36.04], [-1.68, 7.74, 35.96], [-3.47, 7.75, 35.99], [8.64, 0.42, 34.63], [-1.24, 6.68, 34.41], [5.14, 6.65, 34.55], [-2.65, 5.64, 33.21], [-1.79, 7.73, 32.9], [-3.68, 7.69, 33.0], [4.12, 0.4, 43.03], [3.39, 6.64, 43.09], [0.52, 6.63, 43.08], [1.95, 5.8, 41.8], [2.85, 7.78, 41.79], [1.08, 7.79, 41.78], [4.11, 0.42, 40.27], [3.33, 6.66, 40.32], [0.57, 6.65, 40.32], [1.94, 5.77, 38.88], [2.86, 7.76, 38.88], [1.07, 7.76, 38.88], [4.12, 0.4, 37.43], [3.32, 6.64, 37.44], [0.57, 6.63, 37.44], [1.93, 5.75, 36.04], [2.85, 7.73, 36.01], [1.06, 7.73, 35.98], [4.13, 0.39, 34.54], [3.32, 6.6, 34.57], [0.57, 6.62, 34.47], [1.99, 5.72, 33.21], [3.12, 7.67, 33.0], [1.33, 7.75, 33.29], [-0.36, 4.51, 43.03], [3.32, 2.53, 43.09], [0.45, 2.52, 43.08], [1.88, 1.68, 41.8], [2.79, 3.67, 41.79], [1.02, 3.68, 41.78], [-0.37, 4.53, 40.27], [3.27, 2.55, 40.32], [0.51, 2.54, 40.32], [1.88, 1.66, 38.88], [2.79, 3.65, 38.88], [1.0, 3.65, 38.88], [-0.37, 4.52, 37.43], [3.26, 2.53, 37.44], [0.5, 2.53, 37.44], [1.88, 1.64, 36.05], [2.79, 3.63, 35.98], [1.0, 3.65, 35.98], [-0.36, 4.52, 34.47], [3.27, 2.47, 34.54], [0.49, 2.5, 34.57], [1.86, 1.64, 33.29], [2.72, 3.57, 33.21], [1.02, 3.6, 33.12], [4.19, 4.51, 43.03], [-1.22, 2.53, 43.09], [5.0, 2.52, 43.08], [6.43, 1.68, 41.8], [-1.76, 3.67, 41.79], [5.56, 3.68, 41.78], [4.18, 4.53, 40.27], [-1.28, 2.55, 40.32], [5.05, 2.54, 40.32], [6.42, 1.66, 38.88], [-1.75, 3.65, 38.88], [5.55, 3.65, 38.88], [4.18, 4.52, 37.4], [-1.29, 2.53, 37.43], [5.05, 2.53, 37.44], [6.41, 1.64, 36.04], [-1.76, 3.65, 35.99], [5.55, 3.64, 35.99], [4.17, 4.48, 34.47], [-1.3, 2.52, 34.56], [5.03, 2.48, 34.57], [6.37, 1.61, 33.3], [-1.77, 3.62, 33.13], [5.62, 3.63, 33.25]], "largest_force_eV_per_A": 0.039}, "notes_on_the_results": {"warnings": ["CuNbO₃'s bare levels, and so the dipole, are those of its partly filled plane, and may be far from a real surface's. So may the line-up, where the crystals hardly bond.", "The joined cell has rearranged, moving an atom of Cu in CuNbO₃ by 2.1 Å, and another search could end elsewhere.", "The crystals have begun to react or mix, and the values include that. These atoms have lost at least half of their shortest bonds to their own crystal, and are bonded to the other: 1 Cu of CuNbO₃ (from O to B) and 1 O of CuNbO₃ (from Cu to B)."]}, "run_times": ["structure search with the learned potential PET-MAD and D3 (236 atoms): 737 s on 16 vCPUs (AMD EPYC).", "r²SCAN+rVV10 potentials and edges of a bulk crystal in our DFT code (20 atoms): 20 s on 16 vCPUs (Intel Xeon).", "HSE06 band edges of a bulk crystal in our DFT code (20 atoms): 8 s on 60 vCPUs (AMD EPYC).", "r²SCAN+rVV10 relaxation of a slab in our DFT code, 3 runs (96 to 236 atoms): 68 to 682 s each on 16 vCPUs (AMD EPYC, Intel Xeon).", "r²SCAN+rVV10 single point of a slab in our DFT code (236 atoms): 433 s on 60 vCPUs (Intel Xeon).", "r²SCAN+rVV10 single point of a slab in our DFT code, 2 runs (96 to 140 atoms): 49 to 189 s each on 16 vCPUs (AMD EPYC)."]}